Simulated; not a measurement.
{"property": "how strain changes a point defect's energies", "host": "SiGe ordered as zinc blende", "formula": "SiGe", "defect": "B on a site of Ge", "symbol": "B_Ge", "method": "Plane-wave PAW DFT, in a supercell of 256 sites with one k-point away from Γ, Gaussian smearing of 0.01 eV and no symmetry, at 0 K and without vibrations, dispersion or spin–orbit coupling. Each charge starts from its own lowest site, structure and spin, which a search of many sites, rebonded shapes and random moves had found in r²SCAN and HSE06, without strain and with an older build. HSE06 relaxed the atoms to 0.005 eV/Å without strain, and to 0.01 at each strain of the series. DD-r²SCAN and r²SCAN each moved the atoms again, without strain. Each method has its own lattice and elastic constants, and its cutoff's middle is 390 eV in HSE06, 450 eV in DD-r²SCAN and 450 eV in r²SCAN. DD-r²SCAN is a dielectric-dependent global hybrid on r²SCAN, whose 7.7% of exact exchange is the inverse of r²SCAN's optical permittivity. G₀W₀ gives only the slope of the host's gap, on r²SCAN's orbitals and lattice and among 6×6×6 k-points. Each relaxed cell was searched for lower electronic states. A strained one starts from the unstrained structure and magnetic order, so another form may come lower under strain. Dipoles come from the stress less the perfect supercell's, averaged over the defect's own symmetry. Charged formation energies have Kumagai and Oba's correction, with r²SCAN's static permittivity and its slope in the strain. Their dipoles take the band edge's own slope, in place of the program's estimated offset.", "known_error": "Against measurements, and as a share of their mean size, HSE06 missed the volumes of 12 dopants in Si, Ge, GaAs and diamond by 20% on average, the pressure shifts of 16 levels in Si, Ge, GaAs and InP by 19%, and the traceless dipoles of 6 defects in Si and diamond by 26%, with every clear sign right. Most of those levels' shifts are largely the band's own. No other host was checked, and so no oxide or nitride.", "definitions": "Strain and stress are positive in tension. The conventional cell's a lies along x and its b in the plane of x and y, and tensors are listed as xx, yy, zz, yz, xz and xy. The elastic dipole is minus the formation energy's slope in the strain, with the atoms' chemical potentials fixed. The relaxation volume is that energy's slope in the pressure, where 1 Å³ is 6.24 meV/GPa. It's the crystal's change of volume at a fixed number of sites. An atom's listed neighbours are only its nearest, and may leave out bonds that are over about a tenth longer. A charged defect's values depend on where its electrons go, and have the Fermi level tied to the valence band's top unless they name the conduction band. Where a strain splits either edge, dipoles and slopes take its mean, while the series takes the highest valence state and the lowest conduction one. Under biaxial strain the crystal is a film on the named plane with a free face, and under uniaxial stress a bar along the named direction with free sides, both by linear elasticity.", "notes": [], "host_crystal": {"space_group": "F-43m", "a_b_c_Å": {"HSE06": [5.551, 5.551, 5.551], "DD-r²SCAN": [5.539, 5.539, 5.539], "r²SCAN": [5.547, 5.547, 5.547]}, "volume_per_atom_Å3": {"HSE06": 21.38, "DD-r²SCAN": 21.24, "r²SCAN": 21.33}, "bulk_modulus_GPa": {"HSE06": 85, "DD-r²SCAN": 87, "r²SCAN": 84}, "elastic_constants_in_HSE06_GPa": {"C11": 150, "C12": 53, "C44": 76}, "band_gap_eV": {"HSE06": 1.1, "DD-r²SCAN": 1.08, "r²SCAN": 0.77}, "gap_under_pressure_meV_per_GPa": {"HSE06": -17.6, "DD-r²SCAN": -16.5, "r²SCAN": -17.5, "G₀W₀": -11.4}, "dipole_to_add_per_unit_charge_for_the_conduction_band_in_HSE06_eV": [-1.5, -1.5, -1.5, 0.0, 0.0, 0.0]}, "states": [{"charge": -1, "net_spin_μB": 0, "structure_in_HSE06": {"point_group_within_0.04_Å": "-43m", "in_words": "One B has 4 Si at 2.09 Å, and lies on a site of Ge, which in the perfect crystal has 4 neighbours at a mean 2.40 Å. The host's other largest moves are Si by 0.32 Å, Si by 0.32 Å, Si by 0.32 Å and Si by 0.32 Å.", "nearest_atoms_Å": ["B 0.00 0.00 0.00", "Si -1.21 1.21 1.21", "Si -1.21 -1.20 -1.21", "Si 1.21 1.21 -1.21", "Si 1.21 -1.21 1.21"]}, "Bader_charges_and_volumes_in_HSE06": "B -1.17 e and 16.1 Å³; the perfect host's Ge -0.29 e and 23.2 Å³; the perfect host's Si +0.29 e and 19.6 Å³", "elastic_dipole_eV": {"HSE06": [-11.9, -11.9, -11.9, 0.0, 0.0, 0.0], "DD-r²SCAN": [-11.7, -11.7, -11.7, 0.0, 0.0, 0.0], "r²SCAN": [-11.5, -11.5, -11.5, 0.0, 0.0, 0.0]}, "relaxation_volume_Å3": {"HSE06": -22.4, "DD-r²SCAN": -21.7, "r²SCAN": -21.9}, "relaxation_volume_with_the_Fermi_level_at_the_conduction_band_Å3": {"HSE06": -19.6, "DD-r²SCAN": -19.0, "r²SCAN": -19.1}, "slopes_of_the_formation_energy": {"meV_per_%_of_biaxial_strain": {"(0 0 1)": {"HSE06": 154, "DD-r²SCAN": 152, "r²SCAN": 150}}, "meV_per_%_of_strain_under_uniaxial_stress": {"[1 1 0]": {"HSE06": 74, "DD-r²SCAN": 73, "r²SCAN": 72}}}}], "agreement_of_the_methods": "Each of the defect's volumes and slopes has 3 methods. Of the 4 that aren't close to zero, they agree on every sign, and their range is a median 3% of the largest size.", "series_in_HSE06": {"hydrostatic_pressure": {"volume_change_%": [-1.5, 0.0, 1.5], "pressure_GPa": [1.32, 0.0, -1.23], "band_gap_eV": [1.074, 1.096, 1.118], "charge_-1": {"change_in_formation_energy_meV": [-183, 0, 174], "mean_distance_from_B_to_its_4_nearest_Si_Å": [2.075, 2.087, 2.099]}}, "biaxial_strain_on_(0 0 1)": {"strain_%": [-2.0, -1.0, 0.0, 1.0, 2.0], "stress_GPa": [-3.53, -1.71, 0.0, 1.6, 3.09], "volume_change_per_unit_strain": 1.29, "band_gap_eV": [0.855, 0.977, 1.096, 0.923, 0.755], "rise_of_the_valence_top_beyond_its_mean_slope_meV": [99, 47, 0, 88, 174], "what_spin–orbit_coupling_would_add_to_that_rise_meV": [1, 0, 0, -29, -40], "charge_-1": {"change_in_formation_energy_meV": [-416, -204, 0, 63, 124], "mean_distance_from_B_to_its_4_nearest_Si_Å": [2.066, 2.077, 2.087, 2.097, 2.108]}}, "uniaxial_stress_along_[1 1 0]": {"strain_%": [-1.0, 0.0, 1.0], "stress_GPa": [-1.62, 0.0, 1.55], "volume_change_per_unit_strain": 0.62, "band_gap_eV": [0.991, 1.096, 1.006], "rise_of_the_valence_top_beyond_its_mean_slope_meV": [71, 0, 42], "what_spin–orbit_coupling_would_add_to_that_rise_meV": [-24, 0, -8], "charge_-1": {"change_in_formation_energy_meV": [-146, 0, 32], "mean_distance_from_B_to_its_4_nearest_Si_Å": [2.082, 2.087, 2.092]}}}, "run_times": ["HSE06 relaxation and search for lower states of the perfect supercell, in the DFT code (256 atoms): 55 s on one H200.", "HSE06 relaxation and search for lower states, in the DFT code (256 atoms): 62 s on one H100.", "HSE06 relaxations and searches for lower states under strain of the perfect supercell, in the DFT code, 3 runs (256 atoms): 92 to 180 s each on one H200.", "HSE06 relaxations and searches for lower states under strain, in the DFT code (256 atoms): 413 s on one H200.", "DD-r²SCAN relaxation and search for lower states of the perfect supercell, in the DFT code (256 atoms): 74 s on one H200.", "DD-r²SCAN relaxation and search for lower states, in the DFT code (256 atoms): 88 s on one H200.", "r²SCAN relaxation and search for lower states of the perfect supercell, in the DFT code (256 atoms): 131 s on 32 vCPUs (AMD EPYC).", "r²SCAN relaxation and search for lower states, in the DFT code (256 atoms): 148 s on 32 vCPUs (AMD EPYC)."]}